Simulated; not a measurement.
{"formula": "Y3Pd2Pt", "space_group": "P2_1/m", "property": "Bader charges", "method": {"name": "r²SCAN, with Bader's analysis of the density", "program": "our DFT code", "known_error": "In our tests on over 100 crystals, our DFT code's and VASP's mean charges of an element differed by 0.01 e in the median, and by about 0.3 e at most, in perchlorates, where our DFT code's match a calculation with all the electrons."}, "notes": ["Sites are numbered by element in the order of the structure's list, and are given only where an element's atoms differ by 0.05 e or more.", "A Bader charge is not an oxidation state: in a salt it's usually smaller, and in an alloy it also counts how the atoms share the space.", "Our own script averages the atoms' charges, and gives any maximum of the density on a bond between two like atoms of a non-metal or metalloid to those atoms.", "Electrons between the atoms, as in an electride, count as an atom's unless the density has a maximum there.", "The values leave out spin–orbit coupling."], "values": {"mean_charges_e": {"Y": 1.68, "Pd": -1.54, "Pt": -1.95}, "charges_of_unlike_sites_e": {"Y1": 1.67, "Y2": 1.71, "Y3": 1.65, "Pd1": -1.49, "Pd2": -1.6}, "mean_basin_volumes_Å3": {"Y": 15.9, "Pd": 27.5, "Pt": 30.5}}, "structure": {"cell": {"a": 5.546, "b": 4.547, "c": 10.626, "beta": 96.74}, "sites": [["Y", "2e", 0.0982, 0.25, 0.2865], ["Y", "2e", 0.2428, 0.25, 0.9578], ["Y", "2e", 0.3867, 0.25, 0.6221], ["Pd", "2e", 0.5897, 0.25, 0.1979], ["Pd", "2e", 0.8547, 0.25, 0.5243], ["Pt", "2e", 0.7306, 0.25, 0.8602]], "relaxed_in": "r²SCAN", "starting_structure": "a guess, made by putting other elements into another crystal's structure, and relaxing or resizing it with learned potentials"}, "ground_state": {"method": "r²SCAN", "program": "our DFT code", "energy_above_hull_meV_per_atom": 0, "magnetic_order": "none"}, "run_times": {"this_property": ["Our DFT code, r²SCAN single point with Bader charges (12 atoms, 360 k-points): 20 s on 16 vCPUs (AMD EPYC)."]}}